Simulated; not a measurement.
{"formula": "Li4Au3F12", "space_group": "Im-3", "property": "band gap", "method": {"name": "HSE06, without phonons or spin–orbit coupling", "program": "dft", "known_error": "In our tests HSE06 and r²SCAN disagreed on which magnets are half-metals, as on Co₂MnSi and Co₂FeSi, and we have no test of one spin's gap against measurement."}, "notes": ["HSE06 exaggerates a metal's splitting of the spins, and can make a half-metal of one that really has no such gap, or no moments.", "The calculation keeps the crystal's symmetry, so it could miss a gap that needs orbitals or charges to order, or atoms to pair.", "The remaining notes are on the crystal's structure and ground state.", "Without a U, r²SCAN can turn an insulating oxide or halide with moments into a metal.", "r²SCAN can give a metal moments that are too large, or that the real one lacks, and can choose the wrong order."], "caution": "The crystal's structure or ground state is in some doubt; see the notes after the results.", "structure": {"cell": {"a": 7.688}, "sites": [["Li", "8c", 0.25, 0.25, 0.25], ["Au", "6b", 0, 0.5, 0.5], ["F", "24g", 0, 0.1809, 0.3134]], "relaxed_in": "r²SCAN", "starting_structure": "a guess, made by putting other elements into a known structure and scaling its cell"}, "values": {"band_gap_eV": 0.0, "gap_of_one_spin_eV": 4.23, "sizes_of_the_largest_moments_within_atomic_spheres_μB": {"Au": 0.2}}, "ground_state": {"method": "r²SCAN", "program": "dft", "energy_above_hull_meV_per_atom": 50, "band_gap_eV": 0.0, "band_gap_with_spin_orbit_eV": 0.0, "magnetic_order": "ferromagnetic", "kind_of_order_is_decided_in_this_method": false}, "notes_on_the_results": {"notes": ["It is a half-metal in HSE06: the minority spin has a gap of 4.23 eV, with the Fermi level about 3.2 eV above the gap's lower edge.", "In r²SCAN it is a half-metal too.", "The remaining notes are on the crystal's structure and ground state.", "The magnetic order is undecided, since the lowest states are too close to rank with confidence."]}, "run_times": {"this_property": ["HSE06 single point with band energies (19 atoms, 4×4×4 k-mesh, bands at 2 k-points, spin-polarised): 60 s on 16 vCPUs (Intel Xeon)."]}}